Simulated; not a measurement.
{"material": "Fd-3m Si(100) on Pnma BeAl₂O₄(101)", "family": "junctions of semiconductors and insulators", "design": {"substrate": "BeAl2O4", "film": "Si", "fit": 1}, "method": "One abrupt interface between two stoichiometric slabs in vacuum, at 0 K, with the film strained to the substrate. Indices are on the axes of each space group's standard setting. Each crystal was relaxed beforehand in r²SCAN+rVV10 in VASP. The learned potential PET-MAD ranked its faces and endings, and with D3 chose the arrangement, and but for magnetic metals and some other magnets set the film's thinning and inner displacements and each slab's far face, which DFT holds as they are. r²SCAN+rVV10 in our DFT code (PAW, 480 eV, dipole correction) relaxed up to 6 Å on each side of the interface, and the same atoms of each slab alone, for up to three pairs of endings. The values are those of the pair with the highest work of separation less the cost of its two cuts, which is the potential's less what the bare slabs gain in DFT. Band edges are those of the unstrained bulk crystals in HSE06, plus any spin–orbit shift from r²SCAN in VASP, lined up by the atoms' potentials in each slab's middle, and followed to the interface along any field there.", "check_against_measurements": {"summary": "The valence offsets were compared with published measurements on 103 pairs, whatever face was measured, and the conduction offsets on 40, many of them derived from measured gaps. They were 0.91 and 0.93 eV off (root mean square). Half of the valence offsets were within 0.38 eV, but 19 missed by over 1 eV, and the worst by 3.9 eV. Sorted afterwards, those with a face that is said to be made neutral by a partly filled plane, or with a warning of a field, did no better than predicting no change, and those with a gap of over 6 eV were about 1.2 eV off. The work and the dipole are unchecked. About a fifth of the library was added after this comparison: most of its magnets, ordered alloys and semimetals, every crystal of over 24 atoms, and those with Pr, Nd or a noble gas.", "properties": {"valence offset": {"bar": "missed, with a mean error in a change of 0.92 eV, against a bar of 0.35 and 1.76 for predicting no change", "least_change_taken_as_resolved": "0.95 eV"}, "conduction offset": {"bar": "missed, with a mean error in a change of 0.70 eV, against a bar of 0.35 and 1.42 for predicting no change", "least_change_taken_as_resolved": "0.95 eV"}}}, "known_limit": "Our DFT code often warns that a k-mesh, which is shifted off Γ, lacks the crystal's symmetry. For 107 bulk crystals with that warning, the HSE06 gaps were within 0.1 eV of VASP's. Its effect on the slabs is untested.", "warnings": ["Only those faces of BeAl₂O₄ that have small cells were tried, so it may have one of lower energy.", "Nothing tests how far the two crystals would react in time, or whether this interface could be grown. Other faces, endings or oxygen contents can give very different values."], "caution": "Some of these results are doubtful; see the notes after them.", "substrate": {"formula": "BeAl2O4", "space_group": "Pnma", "lattice_lengths_A": [9.377, 5.46, 4.415], "face": "(101)", "cells_in_the_ending": 1, "outer_planes_before_relaxing": "Be, O₂ at 0.4 Å, BeAl₂O₂ at 0.9 Å, O₂ at 1.5 Å (the cut goes through a plane of Be₂O₂, and leaves it partly filled, with Be)", "on_the_relaxed_bare_face": "each element's outermost atom lies at a depth of 0.0 Å for Be, 0.3 Å for O and 1.1 Å for Al", "hse06_gap_eV": 8.41, "r2scan_rvv10_gap_without_spin_orbit_coupling_eV": 7.38, "spin_orbit_coupling_included": false, "bare_ionisation_energy_eV": 7.96, "bare_electron_affinity_eV": -0.44}, "film": {"formula": "Si", "space_group": "Fd-3m", "lattice_lengths_A": [5.431, 5.431, 5.431], "face": "(100)", "cells_in_the_ending": 1, "outer_planes_before_relaxing": "Si, Si at 1.4 Å, Si at 2.7 Å", "note": "The lattice lengths are the unstrained crystal's, and the bare levels the strained film's.", "hse06_gap_eV": 1.12, "r2scan_rvv10_gap_without_spin_orbit_coupling_eV": 0.72, "spin_orbit_coupling_included": false, "bare_ionisation_energy_eV": 5.29, "bare_electron_affinity_eV": 4.17}, "fit": "4 cells of Si(100) on 1 of BeAl₂O₄(101), with [001] along [010], in 56.6 Å² and 216 atoms; the film is strained by +0.5% and −4.6% in the plane and +1.9% along its normal", "values": {"valence_offset_eV": 4.09, "conduction_offset_eV": -3.2, "work_of_separation_J_per_m2": 1.52, "shortest_distance_across_A": 1.72, "interface_dipole_eV": 1.41, "alignment": "straddling (type I), with the lower conduction edge in Si and the higher valence edge in Si"}, "standard_errors": {}, "definitions": {"valence_offset_eV": "The film's valence edge less the substrate's.", "conduction_offset_eV": "The film's conduction edge less the substrate's.", "work_of_separation_J_per_m2": "The energy to part the interface into two relaxed slabs, with the film still strained.", "shortest_distance_across_A": "The shortest distance between an atom of the substrate and one of the film.", "interface_dipole_eV": "How far joining raises the film's levels against the substrate's, from where a common vacuum level puts them."}, "search": ["the learned potential PET-MAD, with D3's dispersion, relaxed 32 placings, and has a work of separation of 1.56 J/m² for this one", "BeAl₂O₄ ends, before relaxing and in one cell of its face, in Be, O₂ at 0.4 Å, BeAl₂O₂ at 0.9 Å, O₂ at 1.5 Å (the cut goes through a plane of Be₂O₂, and leaves it partly filled, with Be)", "Si ends, before relaxing and in one cell of its face, in Si, Si at 1.4 Å, Si at 2.7 Å", "the far face of Si, away from the interface, is capped with hydrogen, which the count of atoms includes"], "other_endings": [], "bonding": "shortest distance across 1.72 Å (Si–O, the film's atom first); contacts within 1.17 times their covalent radii and 0.7 Å of both atoms' shortest: Si–O 3.5 per nm² at 1.72–1.79 Å, Si–Be 1.8 per nm² at 2.35 Å, Si–Al 1.8 per nm² at 2.50 Å", "structure": {"cell_A": [[5.46, 0.0, 0.0], [0.0, 10.364, 0.0], [0.0, 0.0, 57.6]], "symbols": "Be O O Be O O Al Al O O O O Al Al Al Al O O O O Al Al O O Be O O Be Be O O Be O O Al Al O O O O Al Al Al Al O O O O Al Al O O Be O O Be Be O O Be O O Al Al O O O O Al Al Al Al O O O O Al Al O O Be O O Be Be O O Be O O Al Al O O O O Al Al Al Al O O O O Al Al O O Be O O Be Be O O Be O O Al Al O O O O Al Al Al Al O O O O Al Al O O Be O O Be Si Si Si Si Si Si Si Si Si Si Si Si Si Si Si Si Si H H Si Si Si Si Si Si Si Si Si Si Si Si Si Si Si Si Si H H Si Si Si Si Si Si Si Si Si Si Si Si Si Si Si Si Si H H Si Si Si Si Si Si Si Si Si Si Si Si Si Si Si Si Si H H", "substrate_atoms": 140, "positions_from_the_learned_potential_A": [[4.09, 2.98, 6.53], [5.31, 3.82, 6.86], [2.88, 3.82, 6.86], [1.36, 6.55, 7.26], [1.36, 8.08, 7.22], [4.09, 8.64, 7.28], [4.1, 10.34, 7.81], [4.09, 5.04, 7.61], [4.1, 1.71, 7.53], [1.36, 1.67, 8.07], [0.03, 6.17, 8.04], [2.7, 6.17, 8.03], [0.07, 2.84, 8.45], [5.45, 8.07, 8.41], [2.74, 8.07, 8.41], [2.66, 2.84, 8.45], [5.39, 9.92, 8.99], [2.8, 9.92, 8.99], [4.09, 3.92, 9.07], [1.37, 3.94, 9.29], [1.36, 0.6, 9.61], [1.36, 5.74, 9.68], [1.36, 7.64, 9.71], [4.1, 7.92, 9.79], [4.1, 9.53, 9.99], [0.07, 1.96, 10.21], [2.66, 1.96, 10.21], [4.1, 4.65, 10.45], [1.37, 2.9, 10.61], [5.37, 5.62, 10.84], [2.82, 5.62, 10.84], [1.36, 8.31, 11.14], [1.36, 9.99, 11.23], [4.1, 10.26, 11.34], [4.1, 1.85, 11.41], [4.09, 7.04, 11.44], [4.1, 3.67, 11.76], [1.37, 3.56, 12.04], [0.08, 8.04, 12.16], [2.65, 8.04, 12.16], [0.0, 4.72, 12.53], [0.0, 9.91, 12.53], [2.73, 9.91, 12.53], [2.73, 4.72, 12.53], [5.38, 1.41, 12.9], [2.81, 1.41, 12.9], [4.1, 5.89, 13.02], [1.37, 5.78, 13.29], [1.37, 2.4, 13.6], [1.37, 7.6, 13.64], [1.37, 9.54, 13.74], [4.1, 9.82, 13.83], [4.1, 1.15, 13.89], [0.08, 3.82, 14.21], [2.65, 3.82, 14.21], [4.1, 6.58, 14.42], [1.37, 4.75, 14.63], [5.38, 7.51, 14.84], [2.81, 7.51, 14.84], [1.37, 10.18, 15.16], [1.37, 1.5, 15.22], [4.1, 1.79, 15.31], [4.1, 3.72, 15.41], [4.1, 8.93, 15.45], [4.1, 5.55, 15.76], [1.37, 5.44, 16.03], [0.08, 9.92, 16.15], [2.65, 9.92, 16.15], [0.0, 6.6, 16.52], [0.0, 1.42, 16.52], [2.73, 1.42, 16.52], [2.73, 6.6, 16.52], [5.38, 3.29, 16.89], [2.81, 3.29, 16.89], [4.1, 7.77, 17.01], [1.37, 7.66, 17.29], [1.37, 4.28, 17.59], [1.37, 9.48, 17.63], [1.37, 1.06, 17.73], [4.1, 1.34, 17.82], [4.1, 3.03, 17.88], [0.08, 5.7, 18.2], [2.65, 5.7, 18.2], [4.1, 8.46, 18.41], [1.37, 6.63, 18.63], [5.38, 9.39, 18.84], [2.81, 9.39, 18.84], [1.37, 1.7, 19.15], [1.37, 3.39, 19.22], [4.1, 3.67, 19.3], [4.1, 5.6, 19.41], [4.1, 0.44, 19.45], [4.1, 7.43, 19.75], [1.37, 7.32, 20.03], [0.08, 1.43, 20.14], [2.65, 1.43, 20.14], [0.0, 8.48, 20.52], [0.0, 3.3, 20.52], [2.73, 3.3, 20.52], [2.73, 8.48, 20.52], [5.38, 5.17, 20.89], [2.81, 5.17, 20.89], [4.1, 9.65, 21.01], [1.37, 9.54, 21.28], [1.37, 6.16, 21.57], [1.35, 1.0, 21.6], [1.36, 2.95, 21.73], [4.11, 3.23, 21.83], [4.12, 4.89, 21.91], [0.08, 7.58, 22.21], [2.63, 7.58, 22.19], [4.07, 10.35, 22.39], [1.33, 8.54, 22.6], [5.36, 0.9, 22.79], [2.78, 0.89, 22.78], [1.37, 3.65, 23.11], [1.4, 5.3, 23.22], [4.18, 5.55, 23.39], [4.06, 7.49, 23.34], [4.15, 2.3, 23.46], [4.06, 9.29, 23.73], [1.29, 9.2, 24.02], [0.13, 3.33, 24.17], [2.72, 3.34, 24.08], [5.36, 0.05, 24.49], [0.1, 5.2, 24.64], [2.77, 5.17, 24.54], [2.72, 0.06, 24.47], [0.01, 7.07, 25.19], [2.9, 7.03, 24.83], [4.04, 1.19, 24.93], [1.28, 1.1, 25.18], [1.52, 8.07, 25.49], [1.54, 2.89, 25.43], [1.47, 4.74, 25.73], [4.2, 5.1, 26.01], [4.06, 6.82, 25.97], [5.46, 9.68, 26.35], [2.51, 9.54, 26.11], [1.37, 0.14, 26.45], [4.82, 10.13, 49.69], [3.68, 8.6, 48.37], [2.31, 9.89, 46.99], [3.66, 0.84, 45.61], [5.02, 9.9, 44.23], [3.66, 8.61, 42.85], [2.29, 9.9, 41.47], [3.66, 0.84, 40.08], [5.02, 9.9, 38.7], [3.66, 8.61, 37.31], [2.29, 9.9, 35.93], [3.66, 0.84, 34.55], [5.02, 9.9, 33.16], [3.67, 8.61, 31.74], [2.29, 9.97, 30.39], [3.65, 0.86, 28.92], [4.65, 9.37, 27.82], [5.17, 9.72, 51.07], [3.82, 0.84, 49.9], [4.82, 4.95, 49.69], [3.68, 3.41, 48.37], [2.31, 4.71, 46.99], [3.66, 6.02, 45.61], [5.02, 4.72, 44.23], [3.66, 3.43, 42.85], [2.29, 4.72, 41.47], [3.66, 6.02, 40.08], [5.02, 4.72, 38.7], [3.66, 3.43, 37.31], [2.29, 4.72, 35.93], [3.66, 6.02, 34.55], [5.02, 4.72, 33.16], [3.63, 3.42, 31.73], [2.15, 4.72, 30.4], [3.65, 5.96, 29.16], [4.3, 4.33, 27.61], [5.17, 4.54, 51.07], [3.82, 6.02, 49.9], [2.09, 2.36, 49.69], [0.95, 0.82, 48.37], [5.04, 2.12, 46.99], [0.93, 3.43, 45.61], [2.29, 2.13, 44.23], [0.93, 0.84, 42.85], [5.02, 2.13, 41.47], [0.93, 3.43, 40.08], [2.29, 2.13, 38.7], [0.93, 0.84, 37.31], [5.02, 2.13, 35.93], [0.93, 3.43, 34.55], [2.29, 2.13, 33.16], [0.91, 0.87, 31.78], [5.04, 2.13, 30.32], [0.82, 3.51, 28.85], [2.63, 2.59, 27.65], [2.44, 1.95, 51.07], [1.09, 3.43, 49.9], [2.09, 7.54, 49.69], [0.95, 6.0, 48.37], [5.04, 7.3, 46.99], [0.93, 8.61, 45.61], [2.29, 7.31, 44.23], [0.93, 6.02, 42.85], [5.02, 7.31, 41.47], [0.93, 8.61, 40.08], [2.29, 7.31, 38.7], [0.93, 6.02, 37.31], [5.02, 7.31, 35.93], [0.93, 8.61, 34.55], [2.29, 7.31, 33.16], [0.94, 6.0, 31.87], [5.12, 7.23, 30.45], [1.02, 8.55, 29.06], [2.92, 7.69, 27.85], [2.44, 7.13, 51.07], [1.09, 8.61, 49.9]], "relaxed_positions_A": [[4.09, 2.98, 6.53], [5.31, 3.82, 6.86], [2.88, 3.82, 6.86], [1.36, 6.55, 7.26], [1.36, 8.08, 7.22], [4.09, 8.64, 7.28], [4.1, 10.34, 7.81], [4.09, 5.04, 7.61], [4.1, 1.71, 7.53], [1.36, 1.67, 8.07], [0.03, 6.17, 8.04], [2.7, 6.17, 8.03], [0.07, 2.84, 8.45], [5.45, 8.07, 8.41], [2.74, 8.07, 8.41], [2.66, 2.84, 8.45], [5.39, 9.92, 8.99], [2.8, 9.92, 8.99], [4.09, 3.92, 9.07], [1.37, 3.94, 9.29], [1.36, 0.6, 9.61], [1.36, 5.74, 9.68], [1.36, 7.64, 9.71], [4.1, 7.92, 9.79], [4.1, 9.53, 9.99], [0.07, 1.96, 10.21], [2.66, 1.96, 10.21], [4.1, 4.65, 10.45], [1.37, 2.9, 10.61], [5.37, 5.62, 10.84], [2.82, 5.62, 10.84], [1.36, 8.31, 11.14], [1.36, 9.99, 11.23], [4.1, 10.26, 11.34], [4.1, 1.85, 11.41], [4.09, 7.04, 11.44], [4.1, 3.67, 11.76], [1.37, 3.56, 12.04], [0.08, 8.04, 12.16], [2.65, 8.04, 12.16], [0.0, 4.72, 12.53], [0.0, 9.91, 12.53], [2.73, 9.91, 12.53], [2.73, 4.72, 12.53], [5.38, 1.41, 12.9], [2.81, 1.41, 12.9], [4.1, 5.89, 13.02], [1.37, 5.78, 13.29], [1.37, 2.4, 13.6], [1.37, 7.6, 13.64], [1.37, 9.54, 13.74], [4.1, 9.82, 13.83], [4.1, 1.15, 13.89], [0.08, 3.82, 14.21], [2.65, 3.82, 14.21], [4.1, 6.58, 14.42], [1.37, 4.75, 14.63], [5.38, 7.51, 14.84], [2.81, 7.51, 14.84], [1.37, 10.18, 15.16], [1.37, 1.5, 15.22], [4.1, 1.79, 15.31], [4.1, 3.72, 15.41], [4.1, 8.93, 15.45], [4.1, 5.55, 15.76], [1.37, 5.44, 16.03], [0.08, 9.92, 16.15], [2.65, 9.92, 16.15], [0.0, 6.6, 16.52], [0.0, 1.42, 16.52], [2.73, 1.42, 16.52], [2.73, 6.6, 16.52], [5.38, 3.29, 16.89], [2.81, 3.29, 16.89], [4.1, 7.77, 17.01], [1.37, 7.66, 17.29], [1.37, 4.28, 17.59], [1.37, 9.48, 17.63], [1.37, 1.06, 17.73], [4.1, 1.34, 17.82], [4.1, 3.03, 17.88], [0.08, 5.7, 18.2], [2.65, 5.7, 18.2], [4.1, 8.46, 18.41], [1.37, 6.63, 18.63], [5.38, 9.39, 18.84], [2.81, 9.39, 18.84], [1.37, 1.7, 19.15], [1.37, 3.39, 19.22], [4.1, 3.67, 19.3], [4.1, 5.6, 19.41], [4.1, 0.44, 19.45], [4.1, 7.43, 19.75], [1.37, 7.32, 20.03], [0.08, 1.43, 20.14], [2.65, 1.43, 20.14], [0.0, 8.48, 20.52], [0.0, 3.3, 20.52], [2.73, 3.3, 20.52], [2.73, 8.48, 20.52], [5.38, 5.17, 20.89], [2.81, 5.17, 20.89], [4.1, 9.65, 21.01], [1.37, 9.54, 21.28], [1.37, 6.16, 21.59], [1.35, 1.0, 21.62], [1.36, 2.96, 21.73], [4.11, 3.23, 21.83], [4.12, 4.89, 21.92], [0.08, 7.57, 22.21], [2.63, 7.58, 22.19], [4.07, 10.35, 22.4], [1.34, 8.53, 22.62], [5.36, 0.9, 22.79], [2.78, 0.89, 22.78], [1.37, 3.64, 23.12], [1.4, 5.3, 23.23], [4.18, 5.55, 23.39], [4.07, 7.49, 23.37], [4.15, 2.31, 23.47], [4.07, 9.29, 23.73], [1.3, 9.2, 24.03], [0.13, 3.33, 24.17], [2.71, 3.33, 24.08], [5.37, 0.05, 24.51], [0.1, 5.21, 24.65], [2.77, 5.17, 24.56], [2.72, 0.06, 24.48], [0.0, 7.08, 25.17], [2.89, 7.04, 24.83], [4.05, 1.19, 24.93], [1.29, 1.11, 25.17], [1.53, 8.07, 25.53], [1.53, 2.89, 25.44], [1.46, 4.73, 25.74], [4.18, 5.1, 26.01], [4.05, 6.82, 25.98], [5.47, 9.68, 26.33], [2.52, 9.56, 26.11], [1.39, 0.17, 26.47], [4.8, 10.14, 49.68], [3.66, 8.6, 48.37], [2.3, 9.9, 46.99], [3.64, 0.84, 45.61], [5.0, 9.91, 44.23], [3.64, 8.61, 42.85], [2.27, 9.91, 41.46], [3.64, 0.84, 40.08], [5.0, 9.91, 38.7], [3.64, 8.61, 37.31], [2.27, 9.91, 35.93], [3.64, 0.84, 34.54], [5.0, 9.91, 33.16], [3.66, 8.61, 31.73], [2.26, 9.96, 30.4], [3.63, 0.84, 28.94], [4.63, 9.37, 27.8], [5.15, 9.72, 51.07], [3.8, 0.84, 49.89], [4.8, 4.95, 49.68], [3.66, 3.42, 48.37], [2.3, 4.71, 46.99], [3.64, 6.03, 45.61], [5.0, 4.73, 44.23], [3.64, 3.43, 42.85], [2.27, 4.73, 41.46], [3.64, 6.02, 40.08], [5.0, 4.73, 38.7], [3.64, 3.43, 37.31], [2.27, 4.73, 35.93], [3.64, 6.02, 34.54], [5.0, 4.73, 33.16], [3.61, 3.42, 31.72], [2.12, 4.72, 30.41], [3.63, 5.94, 29.16], [4.28, 4.3, 27.61], [5.15, 4.54, 51.07], [3.8, 6.02, 49.89], [2.07, 2.36, 49.68], [0.93, 0.83, 48.37], [5.03, 2.12, 46.99], [0.91, 3.43, 45.61], [2.27, 2.14, 44.23], [0.91, 0.84, 42.85], [5.0, 2.14, 41.46], [0.91, 3.43, 40.08], [2.27, 2.14, 38.7], [0.91, 0.84, 37.31], [5.0, 2.14, 35.93], [0.91, 3.43, 34.54], [2.27, 2.14, 33.16], [0.89, 0.87, 31.78], [5.01, 2.13, 30.33], [0.8, 3.5, 28.86], [2.6, 2.55, 27.67], [2.42, 1.95, 51.07], [1.07, 3.43, 49.89], [2.07, 7.54, 49.68], [0.93, 6.01, 48.37], [5.03, 7.3, 46.99], [0.91, 8.62, 45.61], [2.27, 7.32, 44.23], [0.91, 6.02, 42.85], [5.0, 7.32, 41.46], [0.91, 8.61, 40.08], [2.27, 7.32, 38.7], [0.91, 6.02, 37.31], [5.0, 7.32, 35.93], [0.91, 8.61, 34.54], [2.27, 7.32, 33.16], [0.92, 6.01, 31.88], [5.1, 7.23, 30.44], [1.0, 8.54, 29.05], [2.9, 7.67, 27.85], [2.42, 7.13, 51.07], [1.07, 8.62, 49.89]], "largest_force_eV_per_A": 0.064}, "notes_on_the_results": {"warnings": ["BeAl₂O₄'s bare levels, and so the dipole, are those of its partly filled plane, and may be far from a real surface's. So may the line-up, where the crystals hardly bond.", "Alone, the slab of Si has states deep in its gap, as a face that isn't fully reconstructed does. Its bare levels, the dipole and the work may therefore be far from a real surface's, and so may the line-up where the crystals hardly bond."]}, "run_times": ["structure search with the learned potential PET-MAD and D3 (216 atoms): 1,049 s on 16 vCPUs (AMD EPYC).", "r²SCAN+rVV10 potentials and edges of a bulk crystal in our DFT code, 2 runs (2 to 28 atoms): 4 to 5 s each on 16 vCPUs (AMD EPYC, Intel Xeon).", "HSE06 band edges of a bulk crystal in our DFT code, 2 runs (2 to 28 atoms): 6 to 11 s each on 16 vCPUs (AMD EPYC, Intel Xeon).", "r²SCAN+rVV10 relaxation of a slab in our DFT code, 3 runs (76 to 216 atoms): 82 to 427 s each on 16 vCPUs (AMD EPYC, Intel Xeon).", "r²SCAN+rVV10 single point of a slab in our DFT code, 3 runs (76 to 216 atoms): 17 to 99 s each on 16 vCPUs (AMD EPYC)."]}